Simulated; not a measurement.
{"series": "Wet etching by OH⁻, with 3 further water molecules: Si–H, with SiH₃ or GeH₃ on the centre", "what_changes": "the number of GeH₃ groups on the centre", "about": "These values are gathered from the members' own records, and the series may have further members that aren't given here. A pair of members is compared in the methods that have both. The methods disagree on it if two put it in opposite orders, each by more than any stated margin, and it's otherwise too close to tell if one is within that margin. Signs are counted likewise. A percentage is null where the mean size is within the margin. Agreement between methods doesn't show that they're right.", "quantities": [{"quantity": "the free-energy barrier at 25 °C, in kJ/mol, as the largest rise from the separate reactants, their complex or an intermediate", "methods_and_checks": ["Each cluster is a free molecule, whose name gives the bond that breaks after a dash, or as atoms 1 and 2 of its SMILES, and one step's rate isn't a film's etch rate. The functionals' values are def2-TZVPD single points by PySCF 2.15.1, in SMD water unless another continuum is named, on B3LYP-D4's structures, which a learned potential proposed, and with B3LYP-D4's vibrations. Any CCSD(T) is Psi4 1.11's DLPNO, with MP2's correction to the basis limit and ωB97M-V's solvation. The separate reactants are the cluster alone, and the etchant with its waters, each at 1 mol/L but for water, which is pure. Every method's barrier is along the path whose top is the lowest found by ωB97M-V, though it may start from a minimum beside that path, and every method's highest free energy is on that same path, which needn't be the lowest by the other methods. These calculations missed their check against measurements. ωB97M-V's barriers are 13 kJ/mol (17%) off on average for molecules in water, and order 49 of 53 clearly different pairs rightly, but its differences are about as far off as the measured ones are large. Against films' etch rates it's 27 kJ/mol (30%) off for Si, Ge and their compounds, and 44 (54%) too low for metals' oxides. It orders only 24 of 35 clear pairs of films rightly, and wrongly makes nitride faster than silica in dilute HF, and Ge slower than Si in H₂O₂.", "Water's own path also runs in such a bath, so a barrier above water's doesn't mean that this etchant slows the step."], "members": [{"member": "Si(SiH₃)₃–H", "note": "Associative.", "ωB97M-V": 76.6, "PBE0-D3(BJ)": 70.6, "r²SCAN-D4": 64.7, "LC-ωPBE-D3(BJ)": 79.0, "CCSD(T)": 88.3, "ωB97M-V in C-PCM": 76.8}, {"member": "Si(GeH₃)(SiH₃)₂–H", "note": "Associative.", "ωB97M-V": 77.6, "PBE0-D3(BJ)": 79.7, "r²SCAN-D4": 77.2, "LC-ωPBE-D3(BJ)": 87.6, "ωB97M-V in C-PCM": 70.1}, {"member": "Si(GeH₃)₂(SiH₃)–H", "note": "Associative.", "ωB97M-V": 79.0, "PBE0-D3(BJ)": 77.3, "r²SCAN-D4": 72.3, "LC-ωPBE-D3(BJ)": 88.4, "ωB97M-V in C-PCM": 71.6}, {"member": "Si(GeH₃)₃–H", "note": "Associative.", "ωB97M-V": 78.4, "PBE0-D3(BJ)": 78.2, "r²SCAN-D4": 75.0, "LC-ωPBE-D3(BJ)": 87.1, "ωB97M-V in C-PCM": 74.6}], "agreement": {"margin": 4.0, "all methods": {"on_each_member's_sign": {"agree": 4, "disagree": 0}, "on_each_pair's_order": {"agree": 0, "disagree": 2, "too_close_to_tell": 4}}, "PBE0-D3(BJ) against ωB97M-V": {"on_each_member's_sign": {"agree": 4, "disagree": 0}, "on_each_pair's_order": {"agree": 0, "disagree": 0, "too_close_to_tell": 6}, "mean_difference": -1.45, "mean_absolute_difference_as_percent_of_the_mean_size": 3.2, "mean_absolute_difference_in_changes_between_members_as_percent_of_their_mean_size": null}, "r²SCAN-D4 against ωB97M-V": {"on_each_member's_sign": {"agree": 4, "disagree": 0}, "on_each_pair's_order": {"agree": 0, "disagree": 0, "too_close_to_tell": 6}, "mean_difference": -5.6, "mean_absolute_difference_as_percent_of_the_mean_size": 7.2, "mean_absolute_difference_in_changes_between_members_as_percent_of_their_mean_size": null}, "LC-ωPBE-D3(BJ) against ωB97M-V": {"on_each_member's_sign": {"agree": 4, "disagree": 0}, "on_each_pair's_order": {"agree": 0, "disagree": 0, "too_close_to_tell": 6}, "mean_difference": 7.62, "mean_absolute_difference_as_percent_of_the_mean_size": 9.8, "mean_absolute_difference_in_changes_between_members_as_percent_of_their_mean_size": null}, "ωB97M-V in C-PCM against ωB97M-V": {"on_each_member's_sign": {"agree": 4, "disagree": 0}, "on_each_pair's_order": {"agree": 0, "disagree": 0, "too_close_to_tell": 6}, "mean_difference": -4.63, "mean_absolute_difference_as_percent_of_the_mean_size": 6.1, "mean_absolute_difference_in_changes_between_members_as_percent_of_their_mean_size": null}}}, {"quantity": "the path's highest free energy above the separate reactants at 25 °C, in kJ/mol", "methods_and_checks": ["Each cluster is a free molecule, whose name gives the bond that breaks after a dash, or as atoms 1 and 2 of its SMILES, and one step's rate isn't a film's etch rate. The functionals' values are def2-TZVPD single points by PySCF 2.15.1, in SMD water unless another continuum is named, on B3LYP-D4's structures, which a learned potential proposed, and with B3LYP-D4's vibrations. Any CCSD(T) is Psi4 1.11's DLPNO, with MP2's correction to the basis limit and ωB97M-V's solvation. The separate reactants are the cluster alone, and the etchant with its waters, each at 1 mol/L but for water, which is pure. Every method's barrier is along the path whose top is the lowest found by ωB97M-V, though it may start from a minimum beside that path, and every method's highest free energy is on that same path, which needn't be the lowest by the other methods. These calculations missed their check against measurements. ωB97M-V's barriers are 13 kJ/mol (17%) off on average for molecules in water, and order 49 of 53 clearly different pairs rightly, but its differences are about as far off as the measured ones are large. Against films' etch rates it's 27 kJ/mol (30%) off for Si, Ge and their compounds, and 44 (54%) too low for metals' oxides. It orders only 24 of 35 clear pairs of films rightly, and wrongly makes nitride faster than silica in dilute HF, and Ge slower than Si in H₂O₂.", "Water's own path also runs in such a bath, so a barrier above water's doesn't mean that this etchant slows the step."], "members": [{"member": "Si(SiH₃)₃–H", "ωB97M-V": 76.6, "PBE0-D3(BJ)": 70.6, "r²SCAN-D4": 64.7, "LC-ωPBE-D3(BJ)": 79.0, "CCSD(T)": 88.3, "ωB97M-V in C-PCM": 76.8}, {"member": "Si(GeH₃)(SiH₃)₂–H", "ωB97M-V": 77.6, "PBE0-D3(BJ)": 79.7, "r²SCAN-D4": 77.2, "LC-ωPBE-D3(BJ)": 87.6, "ωB97M-V in C-PCM": 70.1}, {"member": "Si(GeH₃)₂(SiH₃)–H", "ωB97M-V": 79.0, "PBE0-D3(BJ)": 77.3, "r²SCAN-D4": 72.3, "LC-ωPBE-D3(BJ)": 88.4, "ωB97M-V in C-PCM": 71.6}, {"member": "Si(GeH₃)₃–H", "ωB97M-V": 78.4, "PBE0-D3(BJ)": 78.2, "r²SCAN-D4": 75.0, "LC-ωPBE-D3(BJ)": 87.1, "ωB97M-V in C-PCM": 74.6}], "agreement": {"margin": 4.0, "all methods": {"on_each_member's_sign": {"agree": 4, "disagree": 0}, "on_each_pair's_order": {"agree": 0, "disagree": 2, "too_close_to_tell": 4}}, "PBE0-D3(BJ) against ωB97M-V": {"on_each_member's_sign": {"agree": 4, "disagree": 0}, "on_each_pair's_order": {"agree": 0, "disagree": 0, "too_close_to_tell": 6}, "mean_difference": -1.45, "mean_absolute_difference_as_percent_of_the_mean_size": 3.2, "mean_absolute_difference_in_changes_between_members_as_percent_of_their_mean_size": null}, "r²SCAN-D4 against ωB97M-V": {"on_each_member's_sign": {"agree": 4, "disagree": 0}, "on_each_pair's_order": {"agree": 0, "disagree": 0, "too_close_to_tell": 6}, "mean_difference": -5.6, "mean_absolute_difference_as_percent_of_the_mean_size": 7.2, "mean_absolute_difference_in_changes_between_members_as_percent_of_their_mean_size": null}, "LC-ωPBE-D3(BJ) against ωB97M-V": {"on_each_member's_sign": {"agree": 4, "disagree": 0}, "on_each_pair's_order": {"agree": 0, "disagree": 0, "too_close_to_tell": 6}, "mean_difference": 7.62, "mean_absolute_difference_as_percent_of_the_mean_size": 9.8, "mean_absolute_difference_in_changes_between_members_as_percent_of_their_mean_size": null}, "ωB97M-V in C-PCM against ωB97M-V": {"on_each_member's_sign": {"agree": 4, "disagree": 0}, "on_each_pair's_order": {"agree": 0, "disagree": 0, "too_close_to_tell": 6}, "mean_difference": -4.63, "mean_absolute_difference_as_percent_of_the_mean_size": 6.1, "mean_absolute_difference_in_changes_between_members_as_percent_of_their_mean_size": null}}}]}